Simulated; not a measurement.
{"series": "Wet etching by H₂O₂ with HF, as an oxidant, with 3 further water molecules: Si(GeH₃)–GeH₃, with H or OH on the centre", "what_changes": "the number of OH groups on the centre", "about": "These values are gathered from the members' own records, and the series may have further members that aren't given here. A pair of members is compared in the methods that have both. The methods disagree on it if two put it in opposite orders, each by more than any stated margin, and it's otherwise too close to tell if one is within that margin. Signs are counted likewise. A percentage is null where the mean size is within the margin. Agreement between methods doesn't show that they're right.", "quantities": [{"quantity": "the free-energy barrier at 25 °C, in kJ/mol, as the largest rise from the separate reactants, their complex or an intermediate", "methods_and_checks": ["Each cluster is a free molecule, whose name gives the bond that breaks after a dash, or as atoms 1 and 2 of its SMILES, and one step's rate isn't a film's etch rate. The functionals' values are def2-TZVPD single points by PySCF 2.15.1, in SMD water unless another continuum is named, on B3LYP-D4's structures, which a learned potential proposed, and with B3LYP-D4's vibrations. Any CCSD(T) is Psi4 1.11's DLPNO, with MP2's correction to the basis limit and ωB97M-V's solvation. The separate reactants are the cluster alone, and the etchant with its waters, each at 1 mol/L but for water, which is pure. Every method's barrier is along the path whose top is the lowest found by ωB97M-V, though it may start from a minimum beside that path, and every method's highest free energy is on that same path, which needn't be the lowest by the other methods. These calculations missed their check against measurements. ωB97M-V's barriers are 13 kJ/mol (17%) off on average for molecules in water, and order 49 of 53 clearly different pairs rightly, but its differences are about as far off as the measured ones are large. Against films' etch rates it's 27 kJ/mol (30%) off for Si, Ge and their compounds, and 44 (54%) too low for metals' oxides. It orders only 24 of 35 clear pairs of films rightly, and wrongly makes nitride faster than silica in dilute HF, and Ge slower than Si in H₂O₂.", "In our oxidations by peroxides, ωB97M-V is on average 14 kJ/mol (about 12% of the barrier) above CCSD(T) at 100 highest saddles whose O–O is over 1.7 Å, by up to 49, but on average level with it at 292 shorter ones. So a barrier with a long O–O is probably too high, and its choice between two mechanisms with unlike O–O lengths is unreliable.", "The products' complex is the lowest oxidised form that was found, which may lie further steps beyond the last saddle.", "The etchant's parts start together, and the cost of bringing them together from a dilute bath is left out."], "members": [{"member": "SiH₂(GeH₃)–GeH₃", "note": "Oxidation in one step. Its zero leaves out the coming together of HF and H₂O₂ from a dilute bath, whose free energy is +10 kJ/mol by ωB97M-V at 1 mol/L, from three waters round each.", "ωB97M-V": 133.3, "PBE0-D3(BJ)": 113.7, "r²SCAN-D4": 81.1, "LC-ωPBE-D3(BJ)": 153.3, "ωB97M-V in C-PCM": 140.2}, {"member": "SiH(GeH₃)(OH)–GeH₃", "note": "Oxidation in several steps. Its zero leaves out the coming together of HF and H₂O₂ from a dilute bath, whose free energy is +10 kJ/mol by ωB97M-V at 1 mol/L, from three waters round each.", "ωB97M-V": 86.3, "PBE0-D3(BJ)": 77.5, "r²SCAN-D4": 57.8, "LC-ωPBE-D3(BJ)": 105.7, "ωB97M-V in C-PCM": 80.6}, {"member": "Si(GeH₃)(OH)₂–GeH₃", "note": "Oxidation in several steps. Its zero leaves out the coming together of HF and H₂O₂ from a dilute bath, whose free energy is +10 kJ/mol by ωB97M-V at 1 mol/L, from three waters round each.", "ωB97M-V": 92.1, "PBE0-D3(BJ)": 77.9, "r²SCAN-D4": 68.0, "LC-ωPBE-D3(BJ)": 111.0, "ωB97M-V in C-PCM": 85.7}], "agreement": {"margin": 4.0, "all methods": {"on_each_member's_sign": {"agree": 3, "disagree": 0}, "on_each_pair's_order": {"agree": 2, "disagree": 0, "too_close_to_tell": 1}}, "PBE0-D3(BJ) against ωB97M-V": {"on_each_member's_sign": {"agree": 3, "disagree": 0}, "on_each_pair's_order": {"agree": 2, "disagree": 0, "too_close_to_tell": 1}, "mean_difference": -14.2, "mean_absolute_difference_as_percent_of_the_mean_size": 13.7, "mean_absolute_difference_in_changes_between_members_as_percent_of_their_mean_size": 23.0}, "r²SCAN-D4 against ωB97M-V": {"on_each_member's_sign": {"agree": 3, "disagree": 0}, "on_each_pair's_order": {"agree": 3, "disagree": 0}, "mean_difference": -34.9, "mean_absolute_difference_as_percent_of_the_mean_size": 33.6, "mean_absolute_difference_in_changes_between_members_as_percent_of_their_mean_size": 59.8}, "LC-ωPBE-D3(BJ) against ωB97M-V": {"on_each_member's_sign": {"agree": 3, "disagree": 0}, "on_each_pair's_order": {"agree": 3, "disagree": 0}, "mean_difference": 19.4, "mean_absolute_difference_as_percent_of_the_mean_size": 18.7, "mean_absolute_difference_in_changes_between_members_as_percent_of_their_mean_size": 2.3}, "ωB97M-V in C-PCM against ωB97M-V": {"on_each_member's_sign": {"agree": 3, "disagree": 0}, "on_each_pair's_order": {"agree": 3, "disagree": 0}, "mean_difference": -1.73, "mean_absolute_difference_as_percent_of_the_mean_size": 6.1, "mean_absolute_difference_in_changes_between_members_as_percent_of_their_mean_size": 28.3}}}, {"quantity": "the path's highest free energy above the separate reactants at 25 °C, in kJ/mol", "methods_and_checks": ["Each cluster is a free molecule, whose name gives the bond that breaks after a dash, or as atoms 1 and 2 of its SMILES, and one step's rate isn't a film's etch rate. The functionals' values are def2-TZVPD single points by PySCF 2.15.1, in SMD water unless another continuum is named, on B3LYP-D4's structures, which a learned potential proposed, and with B3LYP-D4's vibrations. Any CCSD(T) is Psi4 1.11's DLPNO, with MP2's correction to the basis limit and ωB97M-V's solvation. The separate reactants are the cluster alone, and the etchant with its waters, each at 1 mol/L but for water, which is pure. Every method's barrier is along the path whose top is the lowest found by ωB97M-V, though it may start from a minimum beside that path, and every method's highest free energy is on that same path, which needn't be the lowest by the other methods. These calculations missed their check against measurements. ωB97M-V's barriers are 13 kJ/mol (17%) off on average for molecules in water, and order 49 of 53 clearly different pairs rightly, but its differences are about as far off as the measured ones are large. Against films' etch rates it's 27 kJ/mol (30%) off for Si, Ge and their compounds, and 44 (54%) too low for metals' oxides. It orders only 24 of 35 clear pairs of films rightly, and wrongly makes nitride faster than silica in dilute HF, and Ge slower than Si in H₂O₂.", "In our oxidations by peroxides, ωB97M-V is on average 14 kJ/mol (about 12% of the barrier) above CCSD(T) at 100 highest saddles whose O–O is over 1.7 Å, by up to 49, but on average level with it at 292 shorter ones. So a barrier with a long O–O is probably too high, and its choice between two mechanisms with unlike O–O lengths is unreliable.", "The products' complex is the lowest oxidised form that was found, which may lie further steps beyond the last saddle.", "The etchant's parts start together, and the cost of bringing them together from a dilute bath is left out."], "members": [{"member": "SiH₂(GeH₃)–GeH₃", "ωB97M-V": 133.3, "PBE0-D3(BJ)": 113.7, "r²SCAN-D4": 81.1, "LC-ωPBE-D3(BJ)": 153.3, "ωB97M-V in C-PCM": 140.2}, {"member": "SiH(GeH₃)(OH)–GeH₃", "ωB97M-V": 86.3, "PBE0-D3(BJ)": 77.5, "r²SCAN-D4": 57.8, "LC-ωPBE-D3(BJ)": 105.7, "ωB97M-V in C-PCM": 80.6}, {"member": "Si(GeH₃)(OH)₂–GeH₃", "ωB97M-V": 92.1, "PBE0-D3(BJ)": 77.9, "r²SCAN-D4": 68.0, "LC-ωPBE-D3(BJ)": 111.0, "ωB97M-V in C-PCM": 85.7}], "agreement": {"margin": 4.0, "all methods": {"on_each_member's_sign": {"agree": 3, "disagree": 0}, "on_each_pair's_order": {"agree": 2, "disagree": 0, "too_close_to_tell": 1}}, "PBE0-D3(BJ) against ωB97M-V": {"on_each_member's_sign": {"agree": 3, "disagree": 0}, "on_each_pair's_order": {"agree": 2, "disagree": 0, "too_close_to_tell": 1}, "mean_difference": -14.2, "mean_absolute_difference_as_percent_of_the_mean_size": 13.7, "mean_absolute_difference_in_changes_between_members_as_percent_of_their_mean_size": 23.0}, "r²SCAN-D4 against ωB97M-V": {"on_each_member's_sign": {"agree": 3, "disagree": 0}, "on_each_pair's_order": {"agree": 3, "disagree": 0}, "mean_difference": -34.9, "mean_absolute_difference_as_percent_of_the_mean_size": 33.6, "mean_absolute_difference_in_changes_between_members_as_percent_of_their_mean_size": 59.8}, "LC-ωPBE-D3(BJ) against ωB97M-V": {"on_each_member's_sign": {"agree": 3, "disagree": 0}, "on_each_pair's_order": {"agree": 3, "disagree": 0}, "mean_difference": 19.4, "mean_absolute_difference_as_percent_of_the_mean_size": 18.7, "mean_absolute_difference_in_changes_between_members_as_percent_of_their_mean_size": 2.3}, "ωB97M-V in C-PCM against ωB97M-V": {"on_each_member's_sign": {"agree": 3, "disagree": 0}, "on_each_pair's_order": {"agree": 3, "disagree": 0}, "mean_difference": -1.73, "mean_absolute_difference_as_percent_of_the_mean_size": 6.1, "mean_absolute_difference_in_changes_between_members_as_percent_of_their_mean_size": 28.3}}}]}